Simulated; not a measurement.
{"material": "Pm-3m TbMg(110) on P-4m2 InGaSb₂(100) [zincblende (110)]", "family": "metals on semiconductors and insulators", "design": {"substrate": "InGaSb2", "film": "TbMg", "fit": 1}, "method": "One abrupt interface between two stoichiometric slabs in vacuum, at 0 K, with the film strained to the substrate. Indices are on the axes of each space group's standard setting. Each crystal was relaxed beforehand in r²SCAN+rVV10 in VASP. The learned potential PET-MAD ranked its faces and endings, and with D3 chose the arrangement, and but for magnetic metals and some other magnets set the film's thinning and inner displacements and each slab's far face, which DFT holds as they are. r²SCAN+rVV10 in our DFT code (PAW, 480 eV, dipole correction) relaxed up to 6 Å on each side of the interface, and the same atoms of each slab alone, for up to three pairs of endings. The values are those of the pair with the highest work of separation less the cost of its two cuts, which is the potential's less what the bare slabs gain in DFT. Band edges are those of the unstrained bulk crystals in HSE06, plus any spin–orbit shift from r²SCAN in VASP, lined up by the atoms' potentials in each slab's middle, and followed to the interface along any field there.", "check_against_measurements": {"summary": "The barriers were compared with published measurements on 249 pairs, whatever face was measured and with a pair's two barriers related by its measured gap, and were 0.45 eV off for electrons and 0.53 for holes (root mean square), with the largest misses on wide gaps. Their differences between two substrates under one metal beat predicting none, though for electrons only narrowly without the gaps of over 5 eV, but those between two metals on one substrate didn't: they were 0.44 eV off against 0.38, though 70% of those measured at 0.2 eV or more had the right sign. The works were compared with those of 62 pairs, mostly from liquid drops on ceramics or glass and then raised by 28% (the median by which the solid metals' calculated surface energies exceed their liquids' measured surface tensions), and were 0.76 J/m² too high on average, most of all on nitrides, SiC and diamond, and their differences were worse than predicting none (1.04 against 0.54 J/m²). The dipole is unchecked. Where two metals' barriers were calculated to differ by 0.65 eV or more, the measured difference was typically a third of that, so a ranking of metals is the calculation's, and may not hold in real contacts. The 25 electron barriers that were calculated at 0.6 eV or less, with 1.5 eV or more for holes, were 0.5 eV too low on average. About a fifth of the library was added after this comparison: most of its magnets, ordered alloys and semimetals, every crystal of over 24 atoms, and those with Pr, Nd or a noble gas. Eleven electron barriers with those metals, seven of them Cr's, were then 0.77 eV off, or 0.43 without Cr on BN, which was 2.2 eV too low. Three more were stopped unfinished.", "properties": {"electron barrier": {"bar": "missed, with an error in a change of substrate of 0.63 eV, against a bar of 0.40 and 1.31 for predicting no change", "least_change_taken_as_resolved": "0.65 eV"}, "hole barrier": {"bar": "missed, with an error in a change of substrate of 0.80 eV, against a bar of 0.40 and 1.71 for predicting no change", "least_change_taken_as_resolved": "0.8 eV"}}, "failed": {"a barrier's change between two metals on one substrate": "an error of 0.44 eV, against a bar of 0.40 and 0.38 for predicting no change", "work of separation": "an error in a change of 1.04 J/m², against a bar of 0.45 and 0.54 for predicting no change"}}, "known_limit": "Against measurements of liquid metals on crystals with a gap, this method's works of separation did worse than predicting no change. They are those of ideal, clean faces, and can be many times the measured ones, above all on diamond, SiC and nitrides. Where our DFT code holds a lanthanide's 4f shell in the core, it uses pslibrary's PAW files with an added f projector. That projector was set by agreement with VASP, so a repeat in VASP isn't wholly independent.", "warnings": ["Under this face, InGaSb₂'s ordered cell has planes with unlike shares of In and Ga, where a random alloy's are alike. So its bare levels and the values belong to this ordering and ending, and needn't be the alloy's.", "The 4f electrons of Tb are held in the core, as for a trivalent atom, by pslibrary's PAW files with an added f projector that was set by agreement with VASP.", "InGaSb₂ is a small ordered cell, which stands for a crystal whose mixed atoms are usually disordered. Its gap and band edges may differ from a random one's by a few tenths of an eV.", "Nothing tests how far the two crystals would react in time, or whether this interface could be grown. Other faces, endings or oxygen contents can give very different values."], "caution": "Some of these results are doubtful; see the notes after them.", "substrate": {"formula": "InGaSb2", "space_group": "P-4m2", "lattice_lengths_A": [4.445, 4.445, 6.388], "face": "(100)", "cells_in_the_ending": 1, "outer_planes_before_relaxing": "GaSb, InSb at 2.2 Å", "on_the_relaxed_bare_face": "each element's outermost atom lies at a depth of 0.0 Å for Sb, 0.9 Å for Ga and 2.4 Å for In", "hse06_gap_eV": 0.11, "r2scan_rvv10_gap_without_spin_orbit_coupling_eV": 0.06, "spin_orbit_coupling_included": true, "bare_ionisation_energy_eV": 4.59, "bare_electron_affinity_eV": 4.47}, "film": {"formula": "TbMg", "space_group": "Pm-3m", "lattice_lengths_A": [3.788, 3.788, 3.788], "face": "(110)", "cells_in_the_ending": 1, "outer_planes_before_relaxing": "TbMg, TbMg at 2.7 Å", "on_the_relaxed_bare_face": "each element's outermost atom lies at a depth of 0.0 Å for Mg and 0.3 Å for Tb", "note": "The lattice lengths are the unstrained crystal's, and the bare levels the strained film's.", "bare_work_function_eV": 3.61}, "fit": "4 cells of TbMg(110) on 3 of InGaSb₂(100), with [001] along [011], in 85.2 Å² and 100 atoms; the film is strained by +3.3% and +1.6% in the plane and −1.1% along its normal", "values": {"electron_barrier_eV": -0.14, "hole_barrier_eV": 0.25, "work_of_separation_J_per_m2": 1.71, "shortest_distance_across_A": 2.76, "interface_dipole_eV": -0.72}, "standard_errors": {"electron_barrier_eV": 0.2, "hole_barrier_eV": 0.2, "interface_dipole_eV": 0.21, "shortest_distance_across_A": 0.06}, "definitions": {"electron_barrier_eV": "The substrate's conduction edge less the Fermi level.", "hole_barrier_eV": "The Fermi level less the substrate's valence edge.", "work_of_separation_J_per_m2": "The energy to part the interface into two relaxed slabs, with the film still strained.", "shortest_distance_across_A": "The shortest distance between an atom of the substrate and one of the film.", "interface_dipole_eV": "How far joining raises the film's levels against the substrate's, from where a common vacuum level puts them.", "standard_errors": "Rough allowances for tied endings, a field in a slab, charge in r²SCAN's bands or a semimetal's gap on the k-mesh. They aren't statistical, and leave out the method's own error."}, "search": ["the learned potential PET-MAD, with D3's dispersion, relaxed 32 placings of 2 pairs of endings, and has a work of separation of 1.68 J/m² for this one", "InGaSb₂ ends, before relaxing and in one cell of its face, in GaSb, InSb at 2.2 Å", "TbMg ends, before relaxing and in one cell of its face, in TbMg, TbMg at 2.7 Å", "InGaSb₂'s indices are on its ordered cell's axes, and its (100) is the (110) face of its parent zincblende", "the potential has no spin, and was given Y in place of Tb"], "other_endings": ["in the same DFT with InGaSb₂ ending in InSb, GaSb at 2.2 Å, which ranks 0.00 J/m² behind: electron barrier −0.09 eV, hole barrier 0.21 eV, dipole −0.62 eV and work of separation 1.71 J/m², with a bare ionisation energy of 4.44 eV for InGaSb₂ and Mg–In nearest across (its joined cell's furthest atom, of In, moved 0.61 Å; less sure, for charge in r²SCAN's own bands and a negative barrier)", "another pair of endings ties with the first, in this ranking or in the potential's alone, so its values could have come first"], "bonding": "shortest distance across 2.76 Å (Mg–Ga, the film's atom first); contacts within 1.17 times their covalent radii and 0.7 Å of both atoms' shortest: Mg–Ga 2.3 per nm² at 2.76 Å, Tb–Ga 4.7 per nm² at 2.79–3.32 Å, Mg–Sb 4.7 per nm² at 2.90–3.07 Å, Tb–Sb 7.0 per nm² at 2.95–3.39 Å", "structure": {"cell_A": [[4.445, 6.388, 0.0], [-8.889, 6.388, 0.0], [0.0, 0.0, 48.0]], "symbols": "In Sb Ga Sb In Sb Ga Sb In Sb Ga Sb In Sb Ga Sb In Sb Ga Sb In Sb Ga Sb In Sb Ga Sb In Sb Ga Sb In Sb Ga Sb In Sb Ga Sb In Sb Ga Sb In Sb Ga Sb In Sb Ga Sb In Sb Ga Sb In Sb Ga Sb Tb Mg Tb Mg Tb Mg Tb Mg Tb Mg Tb Mg Tb Mg Tb Mg Tb Mg Tb Mg Tb Mg Tb Mg Tb Mg Tb Mg Tb Mg Tb Mg Tb Mg Tb Mg Tb Mg Tb Mg", "substrate_atoms": 60, "positions_from_the_learned_potential_A": [[-4.45, 5.94, 8.18], [-2.23, 10.85, 7.43], [-2.22, 9.63, 9.81], [-4.44, 8.14, 9.87], [-4.44, 6.39, 12.09], [-2.22, 11.07, 12.09], [-2.22, 9.58, 14.31], [-4.44, 8.1, 14.31], [-4.44, 6.39, 16.53], [-2.22, 11.07, 16.53], [-2.22, 9.58, 18.76], [-4.44, 8.1, 18.76], [-4.44, 6.39, 20.98], [-2.22, 11.07, 20.98], [-2.24, 9.54, 23.17], [-4.49, 8.12, 23.17], [-4.5, 6.22, 25.22], [-2.32, 10.98, 25.42], [-2.41, 9.73, 27.78], [-4.44, 7.59, 27.65], [-4.45, 12.33, 8.18], [2.22, 4.46, 7.43], [2.23, 3.25, 9.81], [0.0, 1.75, 9.87], [0.0, 0.0, 12.09], [2.22, 4.68, 12.09], [2.22, 3.19, 14.31], [0.0, 1.71, 14.31], [0.0, 0.0, 16.53], [2.22, 4.68, 16.53], [2.22, 3.19, 18.76], [0.0, 1.71, 18.76], [0.0, 0.0, 20.98], [2.22, 4.68, 20.98], [2.19, 3.21, 23.2], [0.01, 1.66, 23.25], [4.39, 6.39, 25.53], [2.2, 4.59, 25.5], [-6.46, 9.64, 27.82], [-0.14, 1.55, 27.96], [-0.01, 5.94, 8.18], [-2.23, 4.46, 7.43], [-2.22, 3.25, 9.81], [0.0, 8.14, 9.87], [-0.0, 6.39, 12.09], [-2.22, 4.68, 12.09], [-2.22, 3.19, 14.31], [-0.0, 8.1, 14.31], [-0.0, 6.39, 16.53], [-2.22, 4.68, 16.53], [-2.22, 3.19, 18.76], [-0.0, 8.1, 18.76], [-0.0, 6.39, 20.98], [-2.22, 4.68, 20.98], [-2.18, 3.14, 23.12], [0.03, 8.11, 23.23], [0.11, 6.51, 25.54], [-2.11, 4.8, 25.19], [-2.14, 3.94, 27.64], [0.12, 8.38, 27.75], [-6.72, 6.0, 40.41], [-3.38, 6.0, 40.57], [-4.5, 4.4, 37.94], [-5.61, 7.6, 37.86], [-6.72, 6.0, 35.26], [-3.39, 6.0, 35.26], [-4.43, 4.43, 32.68], [-5.75, 7.52, 32.48], [-6.87, 6.14, 29.5], [-3.58, 5.81, 29.93], [-2.27, 2.8, 40.41], [1.06, 2.8, 40.57], [-0.06, 1.21, 37.94], [-1.16, 4.4, 37.86], [-2.28, 2.81, 35.26], [1.05, 2.81, 35.26], [-0.13, 1.18, 32.64], [-1.08, 4.43, 32.59], [-2.29, 2.63, 30.1], [1.1, 2.99, 30.21], [-4.5, 9.19, 40.41], [-1.16, 9.19, 40.57], [-2.28, 7.6, 37.94], [-3.38, 10.79, 37.86], [-4.5, 9.2, 35.26], [-1.17, 9.2, 35.26], [-2.35, 7.59, 32.63], [-3.26, 10.93, 32.53], [-4.41, 9.23, 30.09], [-1.14, 9.39, 30.19], [-0.05, 6.0, 40.41], [3.29, 6.0, 40.57], [2.17, 4.4, 37.94], [1.06, 7.6, 37.86], [-0.06, 6.0, 35.26], [3.28, 6.0, 35.26], [2.22, 4.48, 32.66], [0.92, 7.53, 32.61], [-0.33, 6.06, 29.83], [3.09, 5.77, 29.78]], "relaxed_positions_A": [[-4.45, 5.94, 8.18], [-2.23, 10.85, 7.43], [-2.22, 9.63, 9.81], [-4.44, 8.14, 9.87], [-4.44, 6.39, 12.09], [-2.22, 11.07, 12.09], [-2.22, 9.58, 14.31], [-4.44, 8.1, 14.31], [-4.44, 6.39, 16.53], [-2.22, 11.07, 16.53], [-2.22, 9.58, 18.76], [-4.44, 8.1, 18.76], [-4.44, 6.39, 20.98], [-2.22, 11.07, 20.98], [-2.24, 9.55, 23.17], [-4.49, 8.11, 23.17], [-4.52, 6.22, 25.22], [-2.33, 10.96, 25.42], [-2.44, 9.7, 27.79], [-4.48, 7.58, 27.65], [-4.45, 12.33, 8.18], [2.22, 4.46, 7.43], [2.23, 3.25, 9.81], [0.0, 1.75, 9.87], [0.0, 0.0, 12.09], [2.22, 4.68, 12.09], [2.22, 3.19, 14.31], [0.0, 1.71, 14.31], [0.0, 0.0, 16.53], [2.22, 4.68, 16.53], [2.22, 3.19, 18.76], [0.0, 1.71, 18.76], [0.0, 0.0, 20.98], [2.22, 4.68, 20.98], [2.19, 3.22, 23.21], [0.01, 1.66, 23.25], [4.4, 6.4, 25.56], [2.2, 4.61, 25.5], [-6.36, 9.69, 27.84], [-0.12, 1.59, 27.98], [-0.01, 5.94, 8.18], [-2.23, 4.46, 7.43], [-2.22, 3.25, 9.81], [0.0, 8.14, 9.87], [0.0, 6.39, 12.09], [-2.22, 4.68, 12.09], [-2.22, 3.19, 14.31], [0.0, 8.1, 14.31], [0.0, 6.39, 16.53], [-2.22, 4.68, 16.53], [-2.22, 3.19, 18.76], [0.0, 8.1, 18.76], [0.0, 6.39, 20.98], [-2.22, 4.68, 20.98], [-2.18, 3.15, 23.13], [0.03, 8.11, 23.22], [0.1, 6.52, 25.54], [-2.12, 4.8, 25.19], [-2.17, 3.88, 27.63], [0.12, 8.32, 27.75], [-6.72, 6.01, 40.45], [-3.38, 6.01, 40.61], [-4.5, 4.41, 37.97], [-5.61, 7.61, 37.9], [-6.73, 6.01, 35.29], [-3.39, 6.01, 35.29], [-4.46, 4.46, 32.68], [-5.74, 7.56, 32.52], [-6.83, 6.1, 29.59], [-3.57, 5.82, 29.94], [-2.28, 2.81, 40.45], [1.06, 2.81, 40.61], [-0.06, 1.22, 37.97], [-1.16, 4.42, 37.9], [-2.28, 2.82, 35.29], [1.05, 2.82, 35.29], [-0.12, 1.19, 32.67], [-1.12, 4.42, 32.65], [-2.3, 2.66, 30.13], [1.12, 3.0, 30.2], [-4.5, 9.2, 40.45], [-1.16, 9.2, 40.61], [-2.28, 7.61, 37.97], [-3.39, 10.8, 37.9], [-4.5, 9.21, 35.29], [-1.17, 9.21, 35.29], [-2.34, 7.59, 32.67], [-3.29, 10.91, 32.58], [-4.37, 9.21, 30.11], [-1.12, 9.38, 30.2], [-0.05, 6.01, 40.45], [3.29, 6.01, 40.61], [2.17, 4.41, 37.97], [1.06, 7.61, 37.9], [-0.06, 6.01, 35.29], [3.27, 6.01, 35.29], [2.2, 4.5, 32.7], [0.94, 7.59, 32.67], [-0.32, 6.11, 29.94], [3.11, 5.78, 29.74]], "largest_force_eV_per_A": 0.015}, "notes_on_the_results": {"warnings": ["r²SCAN inverts InGaSb₂'s bands, at least with spin–orbit coupling, so its shifts are those of its p and s levels at Γ, which were told apart once beforehand. Its edges are less sure for that.", "The Fermi level has reached r²SCAN's own conduction band, whose carriers hold it back, so the barriers are less sure. The edges are read just behind the relaxed atoms.", "A negative barrier's size isn't reliable, since the edges were corrected after the charge had settled, and the k-mesh misses the band's extremum. It means that there is little or no barrier, and that the other is about the gap."]}, "run_times": ["structure search with the learned potential PET-MAD and D3 (100 atoms): 220 s on 16 vCPUs (AMD EPYC).", "r²SCAN+rVV10 potentials and edges of a bulk crystal in our DFT code (4 atoms): 4 s on 16 vCPUs (AMD EPYC).", "HSE06 band edges of a bulk crystal in our DFT code (4 atoms): 6 s on 16 vCPUs (AMD EPYC).", "r²SCAN+rVV10 relaxation of a slab in our DFT code, 5 runs (40 to 100 atoms): 49 to 200 s each on 16 vCPUs (AMD EPYC, Intel Xeon).", "r²SCAN+rVV10 single point of a slab in our DFT code, 5 runs (40 to 100 atoms): 22 to 662 s each on 16 vCPUs (AMD EPYC, Intel Xeon)."]}